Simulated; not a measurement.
{"formula": "SrGa2P2", "space_group": "P2_1/c", "property": "band gap", "method": {"name": "HSE06, without phonons or spin–orbit coupling, but for the values that name the coupling", "program": "dft", "known_error": "In our tests on 150 semiconductors to which it gave 1 to 4 eV, HSE06 missed the measured gap by 0.3 eV on average, and was up to about 1 eV too narrow in ionic ones."}, "notes": ["HSE06's band edges were sought on its k-mesh, at points where the ground state's bands lie at or near their edges, and where its own levels pointed to a narrower gap. So a place that symmetry doesn't fix is usually taken from those bands, and is only rough.", "Coordinates of k are in the reciprocal axes of the conventional cell."], "caution": "The crystal's structure or ground state is in some doubt; see the notes after the results.", "structure": {"cell": {"a": 7.178, "b": 9.555, "c": 7.274, "beta": 115.42}, "sites": [["Sr", "4e", 0.0742, 0.1086, 0.2752], ["Ga", "4e", 0.4341, 0.0129, 0.7612], ["Ga", "4e", 0.4412, 0.7123, 0.8675], ["P", "4e", 0.2302, 0.6759, 0.0443], ["P", "4e", 0.2834, 0.111, 0.9716]], "relaxed_in": "r²SCAN", "starting_structure": "a guess, made by putting other elements into another crystal's structure, and relaxing or resizing it with learned potentials"}, "values": {"band_gap_eV": 1.71, "gap_type": "indirect", "valence_top_at": "near k = (0.18, 0.21, −0.23)", "conduction_bottom_at": "near k = (0.28, 0, −0.04)", "least_direct_gap_eV": 1.93, "least_direct_gap_at": "Γ", "band_gap_with_spin_orbit_eV": 1.7}, "ground_state": {"method": "r²SCAN", "program": "dft", "energy_above_hull_meV_per_atom": 35, "band_gap_eV": 1.47, "magnetic_order": "none"}, "notes_on_the_results": {"notes": ["At their nearest, the two edges' k-points lie 0.28 Å⁻¹ apart.", "The gap with spin–orbit coupling is HSE06's, less the 0.01 eV that the coupling takes from the gap in r²SCAN on this structure.", "The remaining notes are on the crystal's structure and ground state.", "The crystal lies 35 meV per atom above another structure of this formula, one built by analogy with a form of SrGa₂As₂, in space group P2/m."]}, "run_times": {"this_property": ["HSE06 single point with band energies (20 atoms, 45 k-points, bands at 11 k-points): 34 s on 32 vCPUs (Intel Xeon).", "r²SCAN+SOC single point with band energies (20 atoms, 24 k-points, with a search for the band edges over many further k-points): 19 s on 16 vCPUs (Intel Xeon).", "Together these used 23 vCPU-minutes.", "Of these, the runs added for a study of the band edges with spin–orbit coupling (methods run: r²SCAN+SOC) used 5.1 vCPU-minutes.", "A calculation may also rest on runs that weren't added for it."]}}